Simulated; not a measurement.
{"reaction": "Rh(C2H4)2(acac) + N2O → RhO(C2H4)2(acac) + N2", "what": "Oxidation in the gas: N2O gives its O to the metal.", "abbreviations": {"acac": "acetylacetonate, C5H7O2"}, "about": "One reaction of two uncharged molecules in the gas. The first is a precursor for atomic layer or chemical vapour deposition, a fragment of one or the product of its earlier exchanges, and the other a co-reactant, etchant, by-product or radical that it may meet. Such reactions run where doses overlap, and are only analogues of those on a surface. The reaction was listed by rule, so the same pair may react faster in another way, and its molecules may never have been made. Each is taken as a monomer, though some, such as BH3 and many of Al's, dimerise. Formulas show which atoms are joined, and no multiple bonds.", "method": {"program": "PySCF 2.15.1, in Gaussian basis sets with density fitting. Elements beyond Kr have scalar-relativistic core potentials, and lighter ones no relativity.", "search": "The learned potential OrbMol-v2 searched each molecule's shapes, conformers and spins. It sought the path from random guesses with the bonds half made, and by drawing the free molecules together, and followed each saddle down on both sides. Isomers of one complex are taken to interconvert freely.", "structures": "The lowest few forms of each molecule and the lowest path's saddles were relaxed in ωB97X-D3(BJ), in def2-TZVP with def2-SVP on C and H. So were that path's intermediates, and the reactants' complex and the deepest one where the potential binds them by over 34 kJ/mol, in one whole spin. That functional also gave the harmonic vibrations (by finite differences), the dipoles, the Mayer bond orders and the Hirshfeld charges, whose free atoms are spherical, spin-restricted Hartree–Fock ones.", "energies": "Single points on those structures in def2-TZVPD, with no counterpoise correction. ωB97M-V is the main method, and each molecule has the spin that is lowest in it. Open shells are unrestricted, and so is a singlet saddle, pair's complex or molecule with a partly filled d shell, where ωB97X-D3(BJ) finds that lower. Those states were tested for stability only in that functional, from which the others start. The d⁰ molecules of Cr, Ru and Os were tested too, unless a doubt says otherwise, but are taken as open shells only where all four functionals prefer that by 8 kJ/mol or more, since exact exchange favours it. Other singlet molecules are restricted and untested. r²SCAN has no exact exchange, and usually puts barriers too low. Spin–orbit coupling is left out, but for the levels of free O, OH and halogen atoms, which are from separate first-order PBE0 runs in our DFT code.", "thermal_terms": "Ideal gases at 1 bar, of rigid rotors with unscaled harmonic vibrations, each in one conformer. The entropy of modes under about 100 cm⁻¹ is damped by Grimme's formula. All the methods share these terms.", "rates": "Transition-state theory from the free reactants over each saddle, with Eckart's tunnelling. That is in series with their meeting, as hard spheres 5 Å across, and with the products' parting, by detailed balance with such a meeting (or for a single product, with its falling apart at kT/h). They're forward rates, in the limit of high pressure, with any complex in a steady state. An error of 10 kJ/mol changes one eightfold at 300 °C. The shared entropies' error can be tenfold too, and isn't in the spread."}, "known_errors": ["Against measurements on small molecules, ωB97M-V missed three of our five marks. Its reaction enthalpies are off by 7 kJ/mol on average (8%) in 27 cases with no transition metal, which passed, and by 20 (24%) in 14 with one, which missed. Its 16 rates of abstraction are off threefold on average, which passed. Its 12 other rates are off twentyfold, and their changes between like cases by 106%, which missed. The worst are its only two of transition metals: Ti(NMe2)4 with NH3 is ten million times too slow, for no known reason, and Fe(CO)4 with H2, which changes spin, 20,000 times too fast. Its 20 activation energies are off by 7 kJ/mol (42%), which missed. In that order CCSD(T), which lacks that Ti case, is off by 6%, 16%, elevenfold, eightfold and 21%. Four more cases have no calculated rate. Nearly all the rates are of silanes and germanes, and none is of Mo, W, Ru, Rh or Ir, nor of an exchange between centres, a silylation, an addition to an oxo or a transfer of O.", "In 47 random cases with a rate, most of them small, a separate search from other random starts gave one over ten times higher in 1 (2%), by 300,000 times, and over ten times lower in 2.", "DFT refines only the potential's lowest saddle for a stage, unless that fails. "], "molecules": {"Rh(C2H4)2(acac)": {"spin": "singlet", "charges_e": ["Rh +0.36"], "dipole_D": 1.29, "symmetry_number": 2}, "N2O": {"spin": "singlet", "reacting_bonds": ["N–O 1.18 Å, order 1.74"], "charges_e": ["N +0.22"], "dipole_D": 0.16, "symmetry_number": 1}, "RhO(C2H4)2(acac)": {"spin": "triplet", "other_spins_over_it_kJ_mol": {"singlet, as one determinant that mixes spins (⟨S²⟩ is 1.01 in ωB97M-V), so the pure spin's gap can be twice this": {"ωB97M-V": 35.7, "PW6B95-D3(BJ)": 32.2, "PBE0-D3(BJ)": 32.1, "r²SCAN-D4": 34.6}}, "reacting_bonds": ["Rh–O 1.72 Å, order 1.67"], "charges_e": ["Rh +0.54"], "dipole_D": 2.8, "symmetry_number": 1}, "N2": {"spin": "singlet", "dipole_D": 0.0, "symmetry_number": 2}}, "reaction_enthalpy_at_298_K_kJ_mol": {"ωB97M-V": -30.9, "PW6B95-D3(BJ)": -11.2, "PBE0-D3(BJ)": -0.9, "r²SCAN-D4": -35.5, "range": "34.6 kJ/mol, 176% of their mean size", "signs": "too near zero to tell"}, "of_which_zero_point_kJ_mol": -12.4, "reaction_entropy_at_298_K_J_mol_K": 32.2, "ωB97M-V_reaction_free_energy_at_1_bar_kJ_mol": {"100 °C": -42.8, "200 °C": -46.0, "300 °C": -49.4, "400 °C": -52.9}, "paths": [{"whole_spin": "singlet", "tries": 672, "path": "The lowest found. A lower one may exist.", "stages": [{"saddle_between": "the reactants' complex and the products' complex, by descents on the potential, whose saddle is like this one", "imaginary_mode_cm-1": "656i", "enthalpy_over_the_free_reactants_at_298_K_kJ_mol": {"ωB97M-V": 168.7, "PW6B95-D3(BJ)": 177.2, "PBE0-D3(BJ)": 182.5, "r²SCAN-D4": 140.8, "range": "41.7 kJ/mol, 25% of their mean size", "signs": "agree"}, "of_which_zero_point_kJ_mol": -7.2, "entropy_at_298_K_J_mol_K": -136.5, "parting": ["N–O 1.59 Å, order 0.64"], "forming": ["Rh–O 2.12 Å, order 0.65"], "charge_on_the_first_reactants_atoms_e": 0.38, "spin_on_them": -0.63, "structure_Å": "Rh 0.00 0.00 0.00; C 0.56 -1.81 -1.05; H 1.66 -1.81 -1.01; H 0.12 -1.83 -2.05; C -0.18 -2.15 0.06; H -1.23 -2.42 -0.01; H 0.32 -2.41 1.00; C -1.02 0.64 -1.80; H -0.74 0.02 -2.65; H -0.77 1.70 -1.87; C -1.96 0.21 -0.87; H -2.43 -0.77 -0.96; H -2.46 0.91 -0.20; C 0.25 3.93 1.69; H -0.78 3.94 2.08; H 0.92 4.39 2.42; H 0.25 4.51 0.76; C 0.62 2.50 1.38; O -0.03 1.98 0.42; C 1.62 1.87 2.14; H 2.09 2.46 2.93; C 2.12 0.57 1.94; C 3.28 0.08 2.77; H 4.06 -0.31 2.11; H 2.92 -0.75 3.40; H 3.70 0.87 3.42; O 1.69 -0.27 1.09; N 0.11 -1.28 3.42; N -0.82 -0.73 3.12; O -1.26 -0.17 1.69"}]}, {"whole_spin": "triplet", "tries": 816, "path": "The lowest found. A lower one may exist.", "stages": [{"saddle_between": "the reactants' complex and the products' complex, by descents on the potential, whose saddle is like this one", "imaginary_mode_cm-1": "567i", "enthalpy_over_the_free_reactants_at_298_K_kJ_mol": {"ωB97M-V": 173.1, "PW6B95-D3(BJ)": 187.2, "PBE0-D3(BJ)": 188.7, "r²SCAN-D4": 156.7, "range": "32.0 kJ/mol, 18% of their mean size", "signs": "agree"}, "of_which_zero_point_kJ_mol": -7.9, "entropy_at_298_K_J_mol_K": -123.4, "parting": ["N–O 1.52 Å, order 0.71"], "forming": ["Rh–O 2.14 Å, order 0.68"], "charge_on_the_first_reactants_atoms_e": 0.41, "spin_on_them": 0.79, "structure_Å": "Rh 0.00 0.00 0.00; C 0.82 -1.37 -1.44; H 1.89 -1.19 -1.38; H 0.36 -1.19 -2.42; C 0.17 -2.10 -0.46; H -0.81 -2.55 -0.65; H 0.73 -2.52 0.38; C -1.55 0.64 -1.38; H -1.33 0.25 -2.37; H -1.52 1.73 -1.28; C -2.13 -0.14 -0.40; H -2.42 -1.18 -0.61; H -2.59 0.32 0.48; C -0.24 3.50 2.47; H -1.22 3.32 2.94; H 0.45 3.94 3.20; H -0.40 4.20 1.64; C 0.28 2.20 1.90; O -0.55 1.57 1.17; C 1.59 1.80 2.21; H 2.18 2.46 2.85; C 2.19 0.58 1.83; C 3.58 0.26 2.32; H 4.27 0.32 1.46; H 3.61 -0.78 2.69; H 3.93 0.95 3.10; O 1.68 -0.31 1.08; N 3.21 2.11 -1.56; N 2.49 1.31 -1.20; O 0.98 1.49 -1.19"}]}], "rates": {"whole_spin": "triplet", "°C": [100, 200, 300, 400], "log10_rate_constant_cm3_per_molecule_and_s": {"ωB97M-V": [-37.1, -31.8, -28.4, -25.9], "PW6B95-D3(BJ)": [-39.0, -33.4, -29.7, -27.0], "PBE0-D3(BJ)": [-39.2, -33.6, -29.8, -27.1], "r²SCAN-D4": [-34.8, -30.0, -26.9, -24.7], "range": [4.4, 3.6, 2.9, 2.4]}, "ωB97M-V_log10_chance_per_collision": [-27.6, -22.4, -19.0, -16.6], "ωB97M-V_limited_at_300_°C_by": "a saddle", "ωB97M-V_tunnelling_factor_at_the_highest_saddle": [1.2, 1.1, 1.1, 1.1]}, "doubts": ["N2O's saddles are easily missed. In 49 such reactions of carbonyls, half as many tries again raised three rates (6%) by two to six powers of ten, so a far faster path may exist.", "Some of these results are doubtful; see the notes after them."], "notes_on_the_results": {"doubts": ["The singlet saddle mixes spins (⟨S²⟩ is 0.72 in ωB97M-V, for 0), so one determinant describes it poorly, and nothing was projected out.", "The rate is the triplet path's, which the reactants in their lowest spins can reach only by a change of spin. That crossing wasn't calculated, and can make it far slower."]}, "run_times": ["search over shapes, conformers and spins, with the learned potential OrbMol-v2, 2 runs (27 to 28 atoms): 146 to 262 s each on 16 vCPUs (AMD EPYC).", "ωB97X-D3(BJ) relaxations and vibrations, and single points in four functionals, in PySCF, 2 runs (27 to 28 atoms): 2,553 to 16,546 s each on 16 vCPUs (AMD EPYC, Intel Xeon).", "search over shapes, conformers and spins, with the learned potential OrbMol-v2, 2 runs (2 to 3 atoms): 12 to 19 s each on 4 vCPUs (AMD EPYC, Intel Xeon).", "ωB97X-D3(BJ) relaxations and vibrations, and single points in four functionals, in PySCF, 2 runs (2 to 3 atoms): 9 to 39 s each on 4 vCPUs (AMD EPYC).", "search for a reaction's path, with the learned potential OrbMol-v2, 6 runs (30 atoms): 2,384 to 6,573 s each on 16 vCPUs (AMD EPYC, Intel Xeon).", "ωB97X-D3(BJ) saddle search and vibrations, and single points in four functionals, in PySCF, 2 runs (30 atoms): 10,945 to 14,524 s each on 16 vCPUs (AMD EPYC, Intel Xeon)."]}